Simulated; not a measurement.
{"formula": "PdZn2In", "space_group": "P6_3/mmc", "property": "Bader charges", "method": {"name": "r²SCAN, with Bader's analysis of the density", "program": "our DFT code", "known_error": "In our tests on over 100 crystals, our DFT code's and VASP's mean charges of an element differed by 0.01 e in the median, and by about 0.3 e at most, in perchlorates, where our DFT code's match a calculation with all the electrons."}, "notes": ["A Bader charge is not an oxidation state: in a salt it's usually smaller, and in an alloy it also counts how the atoms share the space.", "Our own script averages the atoms' charges, and gives any maximum of the density on a bond between two like atoms of a non-metal or metalloid to those atoms.", "Electrons between the atoms, as in an electride, count as an atom's unless the density has a maximum there."], "values": {"mean_charges_e": {"Pd": -0.88, "Zn": 0.22, "In": 0.45}, "mean_basin_volumes_Å3": {"Pd": 19.5, "Zn": 15.1, "In": 19.2}}, "structure": {"cell": {"a": 4.5, "c": 7.867}, "sites": [["Pd", "2c", "1/3", "2/3", 0.25], ["Zn", "4f", "1/3", "2/3", 0.5762], ["In", "2b", 0, 0, 0.25]], "relaxed_in": "r²SCAN", "starting_structure": "a guess, made by putting other elements into a known structure and scaling its cell"}, "ground_state": {"method": "r²SCAN", "program": "our DFT code", "energy_above_hull_meV_per_atom": 131, "magnetic_order": "none"}, "run_times": {"this_property": ["Our DFT code, r²SCAN single point with Bader charges (8 atoms, 847 k-points): 20 s on 4 vCPUs (AMD EPYC)."]}}